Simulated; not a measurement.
{"subject": "Segregation of N to the Σ3 (111)[1-10] symmetric tilt boundary of Rh (fcc)", "series": ["Guests at the Σ3 (111)[1-10] symmetric tilt boundary of Rh (fcc), in which the guest changes", "N at the grain boundaries of Rh (fcc), in which the boundary changes", "N at the Σ3 (111)[1-10] symmetric tilt boundary of fcc metals, in which the host changes"], "method": "Plane-wave PAW r²SCAN, at a cutoff of 510 eV, with no spin–orbit coupling, zero-point energy or entropy. The periodic cell has 144 sites and one guest for every 0.75 nm² of the boundary, 9.3 Å from its images. Its size is fixed, and its second boundary, whose atoms are held, is 13.2 Å away. The learned potential PET-MAD proposed forms at the boundary from 33 starts. r²SCAN relaxed 6 of those forms, mostly the likeliest to be lowest. The perfect crystal, in a cell of 108 sites, was searched likewise. The starts had the guest both on sites and in holes, and an atom that it replaces goes to the perfect crystal. A guest beside a vacancy wasn't tried, and a large one may lie lower there. Relaxations ran to 0.015 eV/Å, looser than the program's default, on 6 k-points with a Gaussian smearing of 0.25 eV. Each energy is a single point on 30 k-points, at a smearing of 0.15 eV, with a search for lower electronic states, extrapolated to no smearing. In those the program solves a few k-points and interpolates to the rest, which isn't its default, and the search's trials take a coarser mesh. The other cells' meshes are about as dense. The other methods are such single points on r²SCAN's lowest structures, scaled to their own volume of Rh: PBEsol (480 eV, lengths × 0.9943) and RPBE (480 eV, lengths × 1.0142). Neighbours are an element's atoms up to 1.25 times as far as its nearest. A segregation energy is a form's energy less that of the guest's lowest form in the perfect crystal, so a negative one means that the boundary binds it. Whether the guest would dissolve or precipitate isn't tested.", "known_errors": "In our tests on 14 cases in metals, twice the area moved the lowest segregation energy by 0.04 eV on average (6% of the mean size, and at most 0.20 eV), and the change in the work of separation by 0.05 eV on average (5% of the mean size, and at most 0.39 eV). Harder searches on other potentials found a form over 0.05 eV lower, in the bulk or at the boundary, in none of 40 random cases, and on the faces in 1 of 40.", "lab_check": "This sort missed its lab check, of segregation energies in metals. Differences between guests' enthalpies in one metal were off by 0.43 eV, or 139% of their measured size. The median of three of our higher-energy boundaries stood for a polycrystal. Ours is the lowest site's energy at 0 K, while a measurement is made hot, and averages over many sites.", "clean_boundary": {"method": "r²SCAN", "crystal": "fcc", "sigma": 3, "disorientation_deg": 60.0, "energy_J_m2": 0.133, "excess_volume_A": 0.0, "work_of_separation_J_m2": 4.39, "roomiest_hole_radius_A": 1.9, "roomiest_hole_radius_in_the_bulk_A": 1.9, "repeat_in_coincidence_cells": 1, "found_by": "A search of 3,485 trials on interatomic potentials, ranked by the learned PET-MAD, varied the grains' slide, the boundary's number of atoms and its repeat, at the crystal's composition. r²SCAN relaxed the lowest candidates, and this is the lowest of those that ended soundly, or the simplest that ties with it."}, "in_the_perfect_crystal": [{"form": "interstitial", "r²SCAN": {"nearest_site_of_the_clean_cell_A": 1.9, "guest_to_neighbours_A": {"Rh": [2.0, 2.0, 2.0, 2.0, 2.0, 2.0]}, "guest_Voronoi_volume_A3": 8.0, "largest_move_of_the_host_A": 0.1, "guest_Bader_charge_e": -0.91}}, {"form": "interstitial", "r²SCAN": {"nearest_site_of_the_clean_cell_A": 1.64, "guest_to_neighbours_A": {"Rh": [1.86, 1.86, 1.86, 1.86]}, "guest_Voronoi_volume_A3": 9.7, "largest_move_of_the_host_A": 0.22, "guest_Bader_charge_e": -0.8, "above_the_lowest_eV": 0.11}}], "at_the_boundary": [{"form": "interstitial, 3.3 Å from the plane", "such_places_per_nm2": 31.98, "r²SCAN": {"nearest_site_of_the_clean_cell_A": 1.89, "guest_to_neighbours_A": {"Rh": [2.0, 2.0, 2.0, 2.0, 2.0, 2.0]}, "guest_Voronoi_volume_A3": 8.0, "largest_move_of_the_host_A": 0.11, "guest_Bader_charge_e": -0.91, "segregation_energy_eV": 0.0}}, {"form": "interstitial, 1.1 Å from the plane", "such_places_per_nm2": 31.98, "r²SCAN": {"nearest_site_of_the_clean_cell_A": 1.89, "guest_to_neighbours_A": {"Rh": [1.99, 1.99, 2.0, 2.01, 2.01, 2.01]}, "guest_Voronoi_volume_A3": 8.0, "largest_move_of_the_host_A": 0.11, "guest_Bader_charge_e": -0.91, "segregation_energy_eV": 0.01}}, {"form": "interstitial, 0.6 Å from the plane", "such_places_per_nm2": 31.98, "r²SCAN": {"nearest_site_of_the_clean_cell_A": 1.57, "guest_to_neighbours_A": {"Rh": [1.84, 1.86, 1.86, 1.86]}, "guest_Voronoi_volume_A3": 9.5, "largest_move_of_the_host_A": 0.27, "guest_Bader_charge_e": -0.79, "segregation_energy_eV": 0.08}}, {"form": "interstitial, 1.6 Å from the plane", "such_places_per_nm2": 31.98, "r²SCAN": {"nearest_site_of_the_clean_cell_A": 1.62, "guest_to_neighbours_A": {"Rh": [1.86, 1.86, 1.86, 1.86]}, "guest_Voronoi_volume_A3": 9.7, "largest_move_of_the_host_A": 0.24, "guest_Bader_charge_e": -0.8, "segregation_energy_eV": 0.11}}, {"form": "interstitial, 2.8 Å from the plane", "such_places_per_nm2": 31.98, "r²SCAN": {"nearest_site_of_the_clean_cell_A": 1.62, "guest_to_neighbours_A": {"Rh": [1.86, 1.86, 1.86, 1.86]}, "guest_Voronoi_volume_A3": 9.7, "largest_move_of_the_host_A": 0.23, "guest_Bader_charge_e": -0.8, "segregation_energy_eV": 0.12}}, {"form": "off its site, 3.3 Å from the plane, with one Rh site left empty 1.9 Å away", "such_places_per_nm2": 31.98, "r²SCAN": {"site_without_the_guest": {"neighbours": "12 Rh at a mean 2.69 Å", "Voronoi_volume_A3": 13.7}, "guest_off_that_site_A": 1.91, "guest_to_neighbours_A": {"Rh": [1.96, 1.96, 1.96, 1.97, 1.97]}, "guest_Voronoi_volume_A3": 10.7, "largest_move_of_the_host_A": 0.09, "guest_Bader_charge_e": -0.85, "segregation_energy_eV": 0.82}}], "lowest_form": {"segregation_energy_eV": {"r²SCAN": 0.0, "PBEsol": -0.01, "RPBE": 0.0}, "agreement": "In r²SCAN, PBEsol and RPBE the value is within 0.05 eV of zero."}, "cohesion": {"method": "The cell is parted at the weakest cut that was found for the clean boundary (others may be as weak) by 13 Å of vacuum, with a dipole correction, and relaxed. The change in the work of separation is the guest's energy on the faces less that in its lowest form at the boundary (Rice and Wang's measure), so a positive one strengthens it and a negative one embrittles it. This is ideal brittle parting, with no plasticity, and it matters only as far as the guest gathers there. r²SCAN relaxed 3 of the potential's forms on the faces.", "lab_check": "This sort passed its lab check, of the sign of a guest's effect on cohesion in metals. Most of those measurements are loose, and the size of the change is unchecked.", "doubts": ["Some of these results are doubtful; see the notes after them."], "with_the_guest_in_its_lowest_form_on_or_just_under_either_face": {"form": "added, 1.1 Å beyond the outermost plane of a face", "r²SCAN": {"guest_to_neighbours_A": {"Rh": [1.88, 1.89, 1.89]}, "largest_move_of_the_host_A": 0.09, "guest_Bader_charge_e": -0.72, "change_in_work_function_eV": 0.13, "segregation_energy_eV": -2.22}, "change_in_work_of_separation_eV_per_guest": {"r²SCAN": -2.21, "PBEsol": -2.21, "RPBE": -2.17}, "at_this_coverage": {"r²SCAN": {"J_m2": -0.47, "percent_of_the_clean_work": -10.7}}, "agreement": "The methods agree on the sign. In r²SCAN, PBEsol and RPBE it lowers the work of separation of the boundary. They span 0.04 eV, or 2% of the largest."}, "with_the_guest_left_where_that_cut_finds_it": {"form": "added, 0.8 Å beneath the outermost plane of a face", "r²SCAN": {"guest_to_neighbours_A": {"Rh": [1.94, 1.95, 1.95, 2.09, 2.1, 2.11]}, "guest_Voronoi_volume_A3": 8.3, "largest_move_of_the_host_A": 0.23, "guest_Bader_charge_e": -0.88, "change_in_work_function_eV": 0.07, "segregation_energy_eV": -0.47}, "change_in_work_of_separation_eV_per_guest": {"r²SCAN": -0.47, "PBEsol": -0.45, "RPBE": -0.37}, "at_this_coverage": {"r²SCAN": {"J_m2": -0.1, "percent_of_the_clean_work": -2.3}}, "agreement": "The methods agree on the sign. In r²SCAN, PBEsol and RPBE it lowers the work of this parting, which isn't the easiest. They span 0.10 eV, or 21% of the largest."}, "notes_on_the_results": {"doubts": ["In r²SCAN, on the faces, the cell without the guest is magnetic, which may be an artefact."]}}, "structure": {"about": "The lowest form at the boundary, relaxed in r²SCAN, in Å, from the guest outwards. The boundary is normal to z.", "cell": [[8.062, 4.655, 0.0], [-8.062, 4.655, 0.0], [0.0, 0.0, 26.337]], "atoms": "N 0.00 0.00 0.00; Rh 1.41 0.81 1.15; Rh -1.41 0.82 1.15; Rh 0.00 -1.63 1.15; Rh -1.41 -0.81 -1.17; Rh 0.00 1.63 -1.17; Rh 1.41 -0.82 -1.17; Rh -2.73 -1.57 1.11; Rh 0.00 3.15 1.11; Rh 2.73 -1.58 1.11; Rh 2.73 1.57 -1.13; Rh -2.73 1.57 -1.12; Rh 0.00 -3.15 -1.12; Rh 0.00 0.00 3.35; Rh 0.00 0.00 -3.36; Rh -4.04 0.77 1.09; Rh 4.04 0.77 1.09; Rh -4.04 -0.77 -1.11; Rh 4.04 -0.77 -1.11; Rh 1.34 2.33 3.31; Rh 2.69 -0.01 3.31; Rh -1.34 2.33 3.31; Rh 1.35 -2.33 3.31; Rh -1.35 -2.33 3.31; Rh -2.69 -0.01 3.31; Rh 1.35 2.33 -3.32; Rh 2.69 0.01 -3.32; Rh -1.35 2.33 -3.32; Rh -2.69 0.01 -3.32; Rh 1.34 -2.34 -3.32; Rh -1.34 -2.34 -3.32; Rh 5.38 -1.54 1.09; Rh -5.38 -1.54 1.09; Rh 4.03 2.32 3.30; Rh -5.38 1.54 -1.11; Rh -4.03 2.33 3.30; Rh 5.38 1.54 -1.11; Rh 0.00 -4.65 3.30; Rh 0.00 4.65 -3.31; Rh -4.03 -2.32 -3.31; Rh 4.03 -2.32 -3.31; Rh -1.35 0.78 5.51; Rh 0.00 -1.56 5.51; Rh 1.35 0.78 5.51; Rh -1.35 0.78 -5.52; Rh 0.00 -1.56 -5.52; Rh 1.35 0.78 -5.52; Rh 5.37 0.00 3.30; Rh -5.38 0.00 3.30; Rh 5.37 0.00 -3.32; Rh -5.38 0.00 -3.32; Rh -2.69 -1.55 5.51; Rh 0.00 3.10 5.51; Rh 2.69 -1.55 5.51; Rh 0.00 3.10 -5.51; Rh 2.69 -1.55 -5.51; Rh -2.69 -1.55 -5.51; Rh 6.71 0.78 1.09; Rh -6.71 0.77 1.09; Rh -6.71 -0.78 -1.11; Rh 6.71 -0.77 -1.11; Rh -4.03 0.77 5.50; Rh -1.34 -3.88 5.50; Rh 4.03 0.78 5.50; Rh -4.03 0.77 -5.51; Rh 4.03 0.77 -5.51; Rh -1.35 -0.78 7.69; Rh 0.00 1.55 7.69; Rh 1.35 -0.78 7.69; Rh -5.37 -1.55 5.50; Rh 5.38 -1.55 5.50; Rh -1.34 -0.78 -7.70; Rh 0.00 1.55 -7.70; Rh 1.35 -0.78 -7.70; Rh 5.37 -1.55 -5.51; Rh -5.37 -1.55 -5.51; Rh 2.69 1.55 7.69; Rh -2.69 1.55 7.69; Rh 0.00 -3.10 7.69; Rh -2.69 1.55 -7.69; Rh 0.00 -3.10 -7.69; Rh 2.69 1.55 -7.69; Rh -4.03 -0.78 7.69; Rh 4.03 -0.78 7.69; Rh -6.72 0.78 5.50; Rh -4.03 -0.78 -7.69; Rh -2.69 -3.10 -7.69; Rh -1.34 3.88 -7.69; Rh 4.03 -0.78 -7.69; Rh 6.72 0.77 -5.51; Rh -6.72 0.77 -5.51; Rh -5.37 1.55 7.69; Rh 5.37 1.55 7.69; Rh -5.37 1.55 -7.69; Rh 0.00 0.00 9.88; Rh 0.00 0.00 -9.89; Rh -1.34 2.33 9.88; Rh -2.69 0.00 9.88; Rh 1.35 2.33 9.88; Rh 1.34 -2.33 9.88; Rh -1.34 -2.33 9.88; Rh 2.69 0.00 9.88; Rh -6.72 -0.77 7.69; Rh 6.72 -0.77 7.69; Rh -6.72 -0.78 -7.69; Rh -2.69 0.00 -9.89; Rh -1.34 2.33 -9.89; Rh -1.34 -2.33 -9.89; Rh 1.35 2.33 -9.89; Rh 1.35 -2.33 -9.89; Rh 2.69 0.00 -9.89; Rh -4.03 -2.33 9.88; Rh 4.03 -2.33 9.88; Rh -4.03 -2.33 -9.89; Rh -4.03 2.33 -9.89; Rh -5.37 0.00 9.88; Rh 5.38 0.00 9.88; Rh -5.37 0.00 -9.89; Rh 5.38 0.00 -9.89; Rh -1.34 0.78 12.07; Rh 0.00 -1.55 12.07; Rh 1.35 0.78 12.07; Rh -1.34 -0.78 -12.08; Rh 0.00 1.55 -12.08; Rh 1.34 -0.78 -12.08; Rh -2.69 -1.55 12.07; Rh 0.00 3.10 12.07; Rh 2.69 -1.55 12.07; Rh -2.69 1.55 -12.08; Rh 0.00 -3.10 -12.08; Rh 2.69 1.55 -12.08; Rh -4.03 0.78 12.07; Rh -2.69 3.10 12.07; Rh -1.34 -3.88 12.07; Rh 4.03 0.78 12.07; Rh -8.06 0.00 9.88; Rh -8.06 0.00 -9.89; Rh -4.03 -0.78 -12.08; Rh -2.69 -3.10 -12.08; Rh -1.34 3.88 -12.08; Rh 4.03 -0.78 -12.08; Rh -5.37 -1.55 12.07; Rh -5.37 1.55 -12.08; Rh -6.72 0.78 12.07; Rh -6.72 -0.78 -12.08"}, "run_times": ["relaxations with the learned potential PET-MAD, which propose the guest's sites, 3 runs (108 to 144 atoms): 52 to 166 s each on 16 vCPUs (AMD EPYC, Intel Xeon).", "r²SCAN relaxation, 4 runs (108 to 109 atoms): 135 to 233 s each on 8 vCPUs (AMD EPYC).", "r²SCAN single point, with a search for lower electronic states, in the DFT code, 7 runs (108 to 145 atoms): 35 to 120 s each on one H200.", "PBEsol stresses of the perfect crystal, for its lattice, in the DFT code (1 atoms): 6 s on 16 vCPUs (AMD EPYC).", "PBEsol single point, with a search for lower electronic states, in the DFT code, 2 runs (108 to 109 atoms): 24 to 25 s each on one H100.", "RPBE stresses of the perfect crystal, for its lattice, in the DFT code (1 atoms): 5 s on 16 vCPUs (AMD EPYC).", "RPBE single point, with a search for lower electronic states, in the DFT code, 7 runs (108 to 145 atoms): 23 to 65 s each on one H200.", "r²SCAN relaxation, 8 runs (144 to 145 atoms): 202 to 294 s each on 16 vCPUs (AMD EPYC, Intel Xeon).", "r²SCAN single point, with a search for lower electronic states, in the DFT code, 7 runs (144 to 145 atoms): 1,438 to 1,871 s each on 16 vCPUs (AMD EPYC, Intel Xeon).", "PBEsol single point, with a search for lower electronic states, in the DFT code, 5 runs (144 to 145 atoms): 32 to 62 s each on one H200.", "r²SCAN relaxation, 5 runs (144 to 145 atoms): 36 to 52 s each on one H200.", "r²SCAN relaxation, in which at least one calculation stopped for want of memory: 1,379 s on 16 vCPUs (AMD EPYC)."]}